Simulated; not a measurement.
{"formula": "Sr2LaSb2", "space_group": "P-3m1", "property": "orbital make-up of the electronic states", "method": {"name": "r²SCAN+rVV10, with Löwdin's projections of the states", "program": "our DFT code", "known_error": "In our tests on 61 crystals, our DFT code and VASP agreed within 0.05 eV on a centre and 1 point on a share nine times in ten, but another choice of orbitals often changes a share by 10 to 60% of itself, and typically moves a centre by 0.1 eV, or by 0.3 for an early metal's d and 0.7 for a metal's p."}, "notes": ["Our DFT code projects the states on free atoms' orbitals, made orthogonal by Löwdin's method, and our own script averages over energy, so counts and shares are approximate.", "A shell's centre is the mean energy of the middle 80% of its filled states, over all its element's atoms, and its marks are the means around their 10% and 90% points. Its count includes its share of the bonds, so a formally empty shell has one too.", "Energies are from the Fermi level, and states are counted down to −12 eV, or −17 for La 5d, Sb 5s and Sb 5p. A shell may have gaps between its marks, so its centre is a mean and needn't be a level. Weight in a distant band can pull a mark far out, and the centre too.", "Densities of states are of both spins, and are converged to about 5%, except beside narrow peaks and in dips. Those at the Fermi level are averaged over about 0.1 eV, so beside a steep edge they take in its tail.", "The rest of the states lies in shells that aren't named, such as most elements' outer s, or in no orbital, as between the atoms. Most metals' empty p shells aren't projected on, so their neighbours' counts and shares take in part of that weight.", "The empty d shell of Sr is projected on for the shares, and not for the counts.", "The d shells of Sr and La are wide enough to take in part of the neighbours' states, so their weight in the filled states and at the Fermi level can be too high.", "The f shell of La is empty in the free atom, so its count is mixed in from other states, and its weight in the filled states and at the Fermi level depends much on the projection.", "These states are calculated without spin–orbit coupling, which would split Sb 5p."], "caution": "The crystal's structure or ground state is in some doubt; see the notes after the results.", "values": {"filled_shells": {"La 5d": {"electrons_per_atom": 2.0, "centre_eV": null, "lower_mark_eV": null, "upper_mark_eV": -0.2}, "La 4f": {"electrons_per_atom": 0.2, "centre_eV": -1.79, "lower_mark_eV": -3.7, "upper_mark_eV": -0.2}, "Sb 5s": {"electrons_per_atom": 1.7, "centre_eV": -9.29, "lower_mark_eV": -9.6, "upper_mark_eV": -9.0}, "Sb 5p": {"electrons_per_atom": 4.4, "centre_eV": -2.45, "lower_mark_eV": -3.4, "upper_mark_eV": -1.8}}, "states_at_the_fermi_level_per_eV_per_atom": 0.44, "mean_states_per_eV_per_atom_in_ranges_from_the_fermi_level": {"−1.5 to 0 eV": 0.13, "−0.3 to 0 eV": 0.43, "0 to 0.3 eV": 0.62, "0 to 1.5 eV": 2.24}, "shares_at_the_fermi_level_percent": {"La 5d": 44, "Sr 4d": 41, "Sb 5p": 4, "La 4f": 3, "the rest": 8}, "states_at_the_fermi_level_per_eV_per_atom_of_its_element": {"La 5d": 0.98, "La 4f": 0.072, "Sr 4d": 0.45, "Sb 5s": 0.005, "Sb 5p": 0.045}}, "structure": {"cell": {"a": 5.078, "c": 8.366}, "sites": [["La", "1a", 0, 0, 0], ["Sr", "2d", "1/3", "2/3", 0.3614], ["Sb", "2d", "1/3", "2/3", 0.7956]], "relaxed_in": "r²SCAN+rVV10", "starting_structure": "a guess, made by putting other elements into a known structure and scaling its cell"}, "ground_state": {"method": "r²SCAN+rVV10", "program": "our DFT code", "energy_above_hull_meV_per_atom": 161, "magnetic_order": "ferromagnetic", "kind_of_order_is_decided_in_this_method": false}, "notes_on_the_results": {"notes": ["Part of La 5d lies far down, among the s bands, which pull its lower mark down to −7.0 eV, and can pull its centre too, which comes out at −2.48 eV, so neither is given as a value.", "Within 1.5 eV of the Fermi level the density of states, per eV and atom and averaged over about 0.1 eV, is highest (7.86) at +1.30 eV. Unaveraged, it is under 0.002, as in a gap or a very light band, from about −1.53 to −0.63 eV.", "The remaining notes are on the crystal's structure and ground state.", "DFT often gives a metal weak moments that the real one lacks, so this one's may not be real."]}, "run_times": {"this_property": ["Our DFT code, r²SCAN+rVV10 single point with density of states, 2 runs (5 atoms, 320 k-points, 1,800-point k-mesh for the density of states, spin-polarised): 32 to 39 s each on 16 vCPUs (AMD EPYC).", "Of these, the runs added for the analysis of the shells (methods run: r²SCAN+rVV10) used 8.5 vCPU-minutes.", "Of these, the runs added for the analysis of the Fermi level (methods run: r²SCAN+rVV10) used 10 vCPU-minutes.", "A calculation may also rest on runs that weren't added for it."]}}